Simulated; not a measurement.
{"series": "Ordered monolayers: R = biphenyl-4-yl; bare monoclinic HfO₂(001); 3.79 molecules per nm²", "what_changes": "the head", "about": "These values are gathered from the members' own records, and the series may have further members that aren't given here. A pair of members is compared in the methods that have both. The methods disagree on it if two put it in opposite orders, each by more than any stated margin, and it's otherwise too close to tell if one is within that margin. Signs are counted likewise. A percentage is null where the mean size is within the margin. Agreement between methods doesn't show that they're right.", "quantities": [{"quantity": "the energy of the equation, per molecule, in eV", "methods_and_checks": ["Plane-wave PAW DFT in VASP 6.6.1, at 0 K with no vibrations. rev-vdW-DF2 relaxed the structures, and r²SCAN+rVV10, optB88-vdW and BEEF-vdW are single points on those. These calculations missed our marks against measured monolayers, as their changes of work function are off by 69 to 87%, mostly too negative, and their energies are unchecked. A second, harder search of 55 random layers found a packing over 0.1 eV lower for 3 of them, by up to 0.3 eV (16%). It moved their changes of work function, which depend strongly on the packing, by about 0.14 eV (12%) on average, and by up to 1.6 eV."], "members": [{"member": "R–COOH → RCOO* + H*", "note": "One of the face's O has moved by 0.8 Å under the layer, and the values include that change of the face.", "rev-vdW-DF2": -2.96, "r²SCAN+rVV10": -3.28, "optB88-vdW": -3.35, "BEEF-vdW": -2.27}, {"member": "R–PO(OH)₂ → RPO₃H* + H*", "note": "One of the face's O has moved by 0.8 Å under the layer, and the values include that change of the face.", "rev-vdW-DF2": -3.97, "r²SCAN+rVV10": -4.38, "optB88-vdW": -4.41, "BEEF-vdW": -3.01}, {"member": "R–SH → RS* + H*", "rev-vdW-DF2": -1.97, "r²SCAN+rVV10": -2.25, "optB88-vdW": -2.29, "BEEF-vdW": -1.23}], "agreement": {"margin": 0.1, "all methods": {"on_each_member's_sign": {"agree": 3, "disagree": 0}, "on_each_pair's_order": {"agree": 3, "disagree": 0}}, "r²SCAN+rVV10 against rev-vdW-DF2": {"on_each_member's_sign": {"agree": 3, "disagree": 0}, "on_each_pair's_order": {"agree": 3, "disagree": 0}, "mean_difference": -0.337, "mean_absolute_difference_as_percent_of_the_mean_size": 11.3, "mean_absolute_difference_in_changes_between_members_as_percent_of_their_mean_size": 6.5}, "optB88-vdW against rev-vdW-DF2": {"on_each_member's_sign": {"agree": 3, "disagree": 0}, "on_each_pair's_order": {"agree": 3, "disagree": 0}, "mean_difference": -0.383, "mean_absolute_difference_as_percent_of_the_mean_size": 12.9, "mean_absolute_difference_in_changes_between_members_as_percent_of_their_mean_size": 6.0}, "BEEF-vdW against rev-vdW-DF2": {"on_each_member's_sign": {"agree": 3, "disagree": 0}, "on_each_pair's_order": {"agree": 3, "disagree": 0}, "mean_difference": 0.797, "mean_absolute_difference_as_percent_of_the_mean_size": 26.9, "mean_absolute_difference_in_changes_between_members_as_percent_of_their_mean_size": 13.5}}}, {"quantity": "the change of work function, in eV", "methods_and_checks": ["Plane-wave PAW DFT in VASP 6.6.1, at 0 K with no vibrations. rev-vdW-DF2 relaxed the structures, and r²SCAN+rVV10, optB88-vdW and BEEF-vdW are single points on those. These calculations missed our marks against measured monolayers, as their changes of work function are off by 69 to 87%, mostly too negative, and their energies are unchecked. A second, harder search of 55 random layers found a packing over 0.1 eV lower for 3 of them, by up to 0.3 eV (16%). It moved their changes of work function, which depend strongly on the packing, by about 0.14 eV (12%) on average, and by up to 1.6 eV."], "members": [{"member": "R–COOH → RCOO* + H*", "note": "One of the face's O has moved by 0.8 Å under the layer, and the values include that change of the face.", "rev-vdW-DF2": -2.76, "r²SCAN+rVV10": -2.83, "optB88-vdW": -2.78, "BEEF-vdW": -2.72}, {"member": "R–PO(OH)₂ → RPO₃H* + H*", "note": "One of the face's O has moved by 0.8 Å under the layer, and the values include that change of the face.", "rev-vdW-DF2": -2.2, "r²SCAN+rVV10": -2.24, "optB88-vdW": -2.21, "BEEF-vdW": -2.16}, {"member": "R–SH → RS* + H*", "rev-vdW-DF2": -1.6, "r²SCAN+rVV10": -1.6, "optB88-vdW": -1.6, "BEEF-vdW": -1.52}], "agreement": {"margin": 0.3, "all methods": {"on_each_member's_sign": {"agree": 3, "disagree": 0}, "on_each_pair's_order": {"agree": 3, "disagree": 0}}, "r²SCAN+rVV10 against rev-vdW-DF2": {"on_each_member's_sign": {"agree": 3, "disagree": 0}, "on_each_pair's_order": {"agree": 3, "disagree": 0}, "mean_difference": -0.0367, "mean_absolute_difference_as_percent_of_the_mean_size": 1.7, "mean_absolute_difference_in_changes_between_members_as_percent_of_their_mean_size": 6.0}, "optB88-vdW against rev-vdW-DF2": {"on_each_member's_sign": {"agree": 3, "disagree": 0}, "on_each_pair's_order": {"agree": 3, "disagree": 0}, "mean_difference": -0.01, "mean_absolute_difference_as_percent_of_the_mean_size": 0.5, "mean_absolute_difference_in_changes_between_members_as_percent_of_their_mean_size": 1.7}, "BEEF-vdW against rev-vdW-DF2": {"on_each_member's_sign": {"agree": 3, "disagree": 0}, "on_each_pair's_order": {"agree": 3, "disagree": 0}, "mean_difference": 0.0533, "mean_absolute_difference_as_percent_of_the_mean_size": 2.4, "mean_absolute_difference_in_changes_between_members_as_percent_of_their_mean_size": 3.4}}}]}